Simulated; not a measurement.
{"series": "Diffusion of Zr along the Σ3 (112)[1-10] symmetric tilt boundary of metals", "what_changes": "the host", "about": "These values are gathered from the members' own records, and the series may have further members that aren't given here. A pair of members is compared in the methods that have both. The methods disagree on it if two put it in opposite orders, each by more than any stated margin, and it's otherwise too close to tell if one is within that margin. Signs are counted likewise. A percentage is null where the mean size is within the margin. Agreement between methods doesn't show that they're right.", "quantities": [{"quantity": "activation energy in the easiest direction, in eV", "methods_and_checks": ["r²SCAN forms and saddles in the DFT code, from a learned potential's search, with the other methods as single points on those structures, scaled to their own lattices. They're at 0 K, with one defect in a small periodic cell. Each activation energy counts from the lowest state in its own cell, so a boundary that binds the mover can have a higher one than the crystal and still carry more. H, B, C, N and O were made to travel only as interstitials. This sort missed its lab check, of activation energies in metals. Differences between guests in one metal were off by 0.41 eV, or 148% of their measured size. Differences between metals' self-diffusion were off by 0.50 eV, or 54% of their measured size. Most guests' measurements are of the triple product, which includes segregation, and were compared with the route's top over the guest in the perfect crystal. The median of three of our higher-energy boundaries stood for a polycrystal. Each was taken in its easiest direction, though a real polycrystal needs the harder ones too."], "members": [{"member": "Al (fcc)", "note": "For Zr in place of Al, with one Al vacancy, at the boundary: in this narrow cell it can travel through its periodic image, by a closed row of displaced atoms or by leaving a part of itself behind, which is no lone defect's route. Such forms, and the hops whose proposed paths do so, were set aside. ", "r²SCAN": 1.62, "PBEsol": 1.69, "RPBE": 1.51}, {"member": "Cu (fcc)", "note": "For Zr in place of Cu, with one Cu vacancy, at the boundary: in this narrow cell it can travel through its periodic image, by a closed row of displaced atoms or by leaving a part of itself behind, which is no lone defect's route. Such forms, and the hops whose proposed paths do so, were set aside. ", "r²SCAN": 1.12, "PBEsol": 1.19, "RPBE": 0.97}, {"member": "Mo (bcc)", "r²SCAN": 3.99, "PBEsol": 3.86, "RPBE": 3.6}], "agreement": {"margin": 0.05, "all methods": {"on_each_member's_sign": {"agree": 3, "disagree": 0}, "on_each_pair's_order": {"agree": 3, "disagree": 0}}, "PBEsol against r²SCAN": {"on_each_member's_sign": {"agree": 3, "disagree": 0}, "on_each_pair's_order": {"agree": 3, "disagree": 0}, "mean_difference": 0.00333, "mean_absolute_difference_as_percent_of_the_mean_size": 4.0, "mean_absolute_difference_in_changes_between_members_as_percent_of_their_mean_size": 7.0}, "RPBE against r²SCAN": {"on_each_member's_sign": {"agree": 3, "disagree": 0}, "on_each_pair's_order": {"agree": 3, "disagree": 0}, "mean_difference": -0.217, "mean_absolute_difference_as_percent_of_the_mean_size": 9.7, "mean_absolute_difference_in_changes_between_members_as_percent_of_their_mean_size": 9.8}}}, {"quantity": "segregation energy of the lowest state, in eV (negative where it's bound)", "methods_and_checks": [{"for": ["Al (fcc)"], "about": "r²SCAN forms and saddles in the DFT code, from a learned potential's search, with the other methods as single points on those structures, scaled to their own lattices. They're at 0 K, with one defect in a small periodic cell. Each activation energy counts from the lowest state in its own cell, so a boundary that binds the mover can have a higher one than the crystal and still carry more. H, B, C, N and O were made to travel only as interstitials. This sort missed its lab check, of activation energies in metals. Differences between guests in one metal were off by 0.41 eV, or 148% of their measured size. Differences between metals' self-diffusion were off by 0.50 eV, or 54% of their measured size. Most guests' measurements are of the triple product, which includes segregation, and were compared with the route's top over the guest in the perfect crystal. The median of three of our higher-energy boundaries stood for a polycrystal. Each was taken in its easiest direction, though a real polycrystal needs the harder ones too. The perfect crystal's energy, from which a segregation energy counts, is corrected to a cell of 256 sites, by r²SCAN's change there, in every method. Ti in Al still feels its images in these cells. "}, {"for": ["Cu (fcc)", "Mo (bcc)"], "about": "r²SCAN forms and saddles in the DFT code, from a learned potential's search, with the other methods as single points on those structures, scaled to their own lattices. They're at 0 K, with one defect in a small periodic cell. Each activation energy counts from the lowest state in its own cell, so a boundary that binds the mover can have a higher one than the crystal and still carry more. H, B, C, N and O were made to travel only as interstitials. This sort missed its lab check, of activation energies in metals. Differences between guests in one metal were off by 0.41 eV, or 148% of their measured size. Differences between metals' self-diffusion were off by 0.50 eV, or 54% of their measured size. Most guests' measurements are of the triple product, which includes segregation, and were compared with the route's top over the guest in the perfect crystal. The median of three of our higher-energy boundaries stood for a polycrystal. Each was taken in its easiest direction, though a real polycrystal needs the harder ones too."}], "members": [{"member": "Al (fcc)", "note": "For Zr in place of Al, with one Al vacancy, at the boundary: in this narrow cell it can travel through its periodic image, by a closed row of displaced atoms or by leaving a part of itself behind, which is no lone defect's route. Such forms, and the hops whose proposed paths do so, were set aside. ", "r²SCAN": -0.59, "PBEsol": -0.44, "RPBE": -0.42}, {"member": "Cu (fcc)", "note": "For Zr in place of Cu, with one Cu vacancy, at the boundary: in this narrow cell it can travel through its periodic image, by a closed row of displaced atoms or by leaving a part of itself behind, which is no lone defect's route. Such forms, and the hops whose proposed paths do so, were set aside. ", "r²SCAN": -0.71, "PBEsol": -0.65, "RPBE": -0.56}, {"member": "Mo (bcc)", "r²SCAN": -0.06, "PBEsol": -0.02, "RPBE": -0.04}], "agreement": {"margin": 0.05, "all methods": {"on_each_member's_sign": {"agree": 2, "disagree": 0, "too_close_to_tell": 1}, "on_each_pair's_order": {"agree": 3, "disagree": 0}}, "PBEsol against r²SCAN": {"on_each_member's_sign": {"agree": 2, "disagree": 0, "too_close_to_tell": 1}, "on_each_pair's_order": {"agree": 3, "disagree": 0}, "mean_difference": 0.0833, "mean_absolute_difference_as_percent_of_the_mean_size": 18.4, "mean_absolute_difference_in_changes_between_members_as_percent_of_their_mean_size": 16.9}, "RPBE against r²SCAN": {"on_each_member's_sign": {"agree": 2, "disagree": 0, "too_close_to_tell": 1}, "on_each_pair's_order": {"agree": 3, "disagree": 0}, "mean_difference": 0.113, "mean_absolute_difference_as_percent_of_the_mean_size": 25.0, "mean_absolute_difference_in_changes_between_members_as_percent_of_their_mean_size": 23.1}}}, {"quantity": "activation energy in the easiest direction less the perfect crystal's, in eV", "methods_and_checks": ["r²SCAN forms and saddles in the DFT code, from a learned potential's search, with the other methods as single points on those structures, scaled to their own lattices. They're at 0 K, with one defect in a small periodic cell. Each activation energy counts from the lowest state in its own cell, so a boundary that binds the mover can have a higher one than the crystal and still carry more. H, B, C, N and O were made to travel only as interstitials. This sort missed its lab check, of activation energies in metals. Differences between guests in one metal were off by 0.41 eV, or 148% of their measured size. Differences between metals' self-diffusion were off by 0.50 eV, or 54% of their measured size. Most guests' measurements are of the triple product, which includes segregation, and were compared with the route's top over the guest in the perfect crystal. The median of three of our higher-energy boundaries stood for a polycrystal. Each was taken in its easiest direction, though a real polycrystal needs the harder ones too."], "members": [{"member": "Al (fcc)", "note": "For Zr in place of Al, with one Al vacancy, at the boundary: in this narrow cell it can travel through its periodic image, by a closed row of displaced atoms or by leaving a part of itself behind, which is no lone defect's route. Such forms, and the hops whose proposed paths do so, were set aside. ", "r²SCAN": -0.29, "PBEsol": -0.26, "RPBE": -0.26}, {"member": "Cu (fcc)", "note": "For Zr in place of Cu, with one Cu vacancy, at the boundary: in this narrow cell it can travel through its periodic image, by a closed row of displaced atoms or by leaving a part of itself behind, which is no lone defect's route. Such forms, and the hops whose proposed paths do so, were set aside. ", "r²SCAN": -0.43, "PBEsol": -0.48, "RPBE": -0.41}, {"member": "Mo (bcc)", "r²SCAN": -0.35, "PBEsol": -0.31, "RPBE": -0.29}], "agreement": {"margin": 0.05, "all methods": {"on_each_member's_sign": {"agree": 3, "disagree": 0}, "on_each_pair's_order": {"agree": 2, "disagree": 0, "too_close_to_tell": 1}}, "PBEsol against r²SCAN": {"on_each_member's_sign": {"agree": 3, "disagree": 0}, "on_each_pair's_order": {"agree": 2, "disagree": 0, "too_close_to_tell": 1}, "mean_difference": 0.00667, "mean_absolute_difference_as_percent_of_the_mean_size": 11.2, "mean_absolute_difference_in_changes_between_members_as_percent_of_their_mean_size": 64.3}, "RPBE against r²SCAN": {"on_each_member's_sign": {"agree": 3, "disagree": 0}, "on_each_pair's_order": {"agree": 2, "disagree": 0, "too_close_to_tell": 1}, "mean_difference": 0.0367, "mean_absolute_difference_as_percent_of_the_mean_size": 10.3, "mean_absolute_difference_in_changes_between_members_as_percent_of_their_mean_size": 28.6}}}, {"quantity": "activation energy of that mover's dilute flux in the easiest direction less the perfect crystal's, in eV (with the segregation energy counted)", "methods_and_checks": [{"for": ["Al (fcc)"], "about": "r²SCAN forms and saddles in the DFT code, from a learned potential's search, with the other methods as single points on those structures, scaled to their own lattices. They're at 0 K, with one defect in a small periodic cell. Each activation energy counts from the lowest state in its own cell, so a boundary that binds the mover can have a higher one than the crystal and still carry more. H, B, C, N and O were made to travel only as interstitials. This sort missed its lab check, of activation energies in metals. Differences between guests in one metal were off by 0.41 eV, or 148% of their measured size. Differences between metals' self-diffusion were off by 0.50 eV, or 54% of their measured size. Most guests' measurements are of the triple product, which includes segregation, and were compared with the route's top over the guest in the perfect crystal. The median of three of our higher-energy boundaries stood for a polycrystal. Each was taken in its easiest direction, though a real polycrystal needs the harder ones too. The perfect crystal's energy, from which a segregation energy counts, is corrected to a cell of 256 sites, by r²SCAN's change there, in every method. Ti in Al still feels its images in these cells. "}, {"for": ["Cu (fcc)", "Mo (bcc)"], "about": "r²SCAN forms and saddles in the DFT code, from a learned potential's search, with the other methods as single points on those structures, scaled to their own lattices. They're at 0 K, with one defect in a small periodic cell. Each activation energy counts from the lowest state in its own cell, so a boundary that binds the mover can have a higher one than the crystal and still carry more. H, B, C, N and O were made to travel only as interstitials. This sort missed its lab check, of activation energies in metals. Differences between guests in one metal were off by 0.41 eV, or 148% of their measured size. Differences between metals' self-diffusion were off by 0.50 eV, or 54% of their measured size. Most guests' measurements are of the triple product, which includes segregation, and were compared with the route's top over the guest in the perfect crystal. The median of three of our higher-energy boundaries stood for a polycrystal. Each was taken in its easiest direction, though a real polycrystal needs the harder ones too."}], "members": [{"member": "Al (fcc)", "note": "For Zr in place of Al, with one Al vacancy, at the boundary: in this narrow cell it can travel through its periodic image, by a closed row of displaced atoms or by leaving a part of itself behind, which is no lone defect's route. Such forms, and the hops whose proposed paths do so, were set aside. ", "r²SCAN": -0.88, "PBEsol": -0.7, "RPBE": -0.67}, {"member": "Cu (fcc)", "note": "For Zr in place of Cu, with one Cu vacancy, at the boundary: in this narrow cell it can travel through its periodic image, by a closed row of displaced atoms or by leaving a part of itself behind, which is no lone defect's route. Such forms, and the hops whose proposed paths do so, were set aside. ", "r²SCAN": -1.14, "PBEsol": -1.13, "RPBE": -0.98}, {"member": "Mo (bcc)", "r²SCAN": -0.41, "PBEsol": -0.34, "RPBE": -0.33}], "agreement": {"margin": 0.05, "all methods": {"on_each_member's_sign": {"agree": 3, "disagree": 0}, "on_each_pair's_order": {"agree": 3, "disagree": 0}}, "PBEsol against r²SCAN": {"on_each_member's_sign": {"agree": 3, "disagree": 0}, "on_each_pair's_order": {"agree": 3, "disagree": 0}, "mean_difference": 0.0867, "mean_absolute_difference_as_percent_of_the_mean_size": 10.7, "mean_absolute_difference_in_changes_between_members_as_percent_of_their_mean_size": 23.3}, "RPBE against r²SCAN": {"on_each_member's_sign": {"agree": 3, "disagree": 0}, "on_each_pair's_order": {"agree": 3, "disagree": 0}, "mean_difference": 0.15, "mean_absolute_difference_as_percent_of_the_mean_size": 18.5, "mean_absolute_difference_in_changes_between_members_as_percent_of_their_mean_size": 17.8}}}]}